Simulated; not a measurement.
{"formula": "ZrV14W", "space_group": "Cmmm", "property": "magnetic ground state among collinear orders", "method": {"name": "r²SCAN", "program": "dft", "known_error": "On metals of V to Ni other than oxides and halides in our tests, it told rightly whether a magnet has a net moment or is an antiferromagnet in 82 of 96, made strong magnets' net moments 14% too large on average, and gave moments to 13 of 22 that have no magnetic order. Its competing phases and elements may have used any of our builds. Put on one zero, their energies agreed within 0.13 meV per atom in nine of ten, but about one magnetic run in fifty ended in another state."}, "notes": ["The moments are spins alone, and a site's is that within a sphere whose radius is about 0.4 of its atom's shortest bond.", "A label such as V1 counts that element's sites, in the structure's order.", "The values with spin–orbit coupling rest on a further run, with no atom moved and the spins started along c. All the others leave it out.", "Plain r²SCAN's moments in the antiferromagnetic metals that we tested were about right where the measured ones are large, but 1 to 2 μB too high where those are about 2 μB or less. Plain r²SCAN also gives moments, small or large, to many metals that have no magnetic order."], "caution": "Some of these results are doubtful; see the notes after them.", "values": {"magnetic_order": "antiferromagnetic", "kind_of_order_is_decided_in_this_method": true, "net_moment_μB_per_formula_unit": 0.0, "site_moments_μB": {"V1": [0.84, -0.84], "V2": [1.04, -1.04], "V3": [1.32, -1.32], "V5": [0.88, -0.88], "V6": [0.99, -0.99, 0.92, -0.92]}, "with_spin_orbit": {"sizes_of_spin_moments_μB": {"V": {"from": 0.0, "to": 1.31}}}, "without_it_on_the_same_k_points": {"sizes_of_spin_moments_μB": {"V": {"from": 0.0, "to": 1.32}}}, "list_of_orders": [{"order": "the ground state's order (spins opposed in half of the V1–V6 pairs at 2.46 Å, half of the V2–V6 pairs at 2.54 Å, half of the V5–V6 pairs at 2.63 Å and all of the V6–V6 pairs at 3.96 Å)", "energy_meV_per_magnetic_atom": -12.9}, {"order": "spins opposed in half of the V1–V6 pairs at 2.46 Å, half of the V2–V6 pairs at 2.54 Å, half of the V5–V6 pairs at 2.63 Å and none of the V6–V6 pairs at 3.96 Å (0.3 to 1.1 μB on V)", "energy_meV_per_magnetic_atom": -7.5}, {"order": "spins opposed in half of the V2–V6 pairs at 2.54 Å, all of the V5–V6 pairs at 2.63 Å and all of the V6–V6 pairs at 3.96 Å (0.4 to 0.9 μB on only 11/12 of the V)", "energy_meV_per_magnetic_atom": -2.8}, {"order": "parallel spins (0.7 to 1.0 μB on only 1/4 of the V)", "energy_meV_per_magnetic_atom": 0}]}, "structure": {"cell": {"a": 6.15, "b": 8.709, "c": 8.563}, "sites": [["Zr", "2a", 0, 0, 0], ["V", "2c", 0.5, 0, 0.5], ["V", "2d", 0, 0, 0.5], ["V", "4e", 0.25, 0.25, 0], ["V", "4f", 0.25, 0.25, 0.5], ["V", "8n", 0, 0.2494, 0.2614], ["V", "8o", 0.2584, 0, 0.2618], ["W", "2b", 0.5, 0, 0]], "relaxed_in": "r²SCAN", "starting_structure": "a guess, made by putting other elements into a known structure and scaling its cell"}, "ground_state": {"method": "r²SCAN", "program": "dft", "energy_above_hull_meV_per_atom": 61}, "notes_on_the_results": {"notes": ["By their coarse meshes of k-points, the list's energies can be several meV off.", "Spins are opposed in half of the V1–V6 pairs at 2.52 Å and in half of the V2–V6 pairs at 2.59 Å.", "This is the lowest state found from 18 collinear starts. The list's distances and energies, per magnetic atom, are from rougher runs with fewer k-points, on the structure relaxed from parallel spins. With the two compared states relaxed and with the full k-points, this state lies 21 meV per magnetic atom below parallel spins. The list leaves out further states, from −0.4 up. The atoms that count as magnetic here are 6/7 of the V.", "In its magnetic order, a distortion strains the crystal by up to 2.0% and shifts atoms by up to 0.02 Å, which is averaged out in the structure that is given."]}}